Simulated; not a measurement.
{"series": "Reactions of Mo(CH2CHCH2)Cp(CO) in the gas: oxidative addition", "what_changes": "the other molecule", "about": "These values are gathered from the members' own records, and the series may have further members that aren't given here. A pair of members is compared in the methods that have both. The methods disagree on it if two put it in opposite orders, each by more than any stated margin, and it's otherwise too close to tell if one is within that margin. Signs are counted likewise. A percentage is null where the mean size is within the margin. Agreement between methods doesn't show that they're right.", "quantities": [{"quantity": "the reaction's enthalpy at 298 K, in kJ/mol", "methods_and_checks": ["Single points in def2-TZVPD in PySCF, on ωB97X-D3(BJ) structures (or in a few cases ωB97X-V's) that the learned potential OrbMol-v2 proposed, with harmonic thermal terms. Each is one reaction of free molecules in the gas, which was listed by rule, and the pair may react faster in another way. Against measurements on small molecules, ωB97M-V missed three of our five marks. Its reaction enthalpies are off by 7 kJ/mol on average (8%) in 27 cases with no transition metal, which passed, and by 20 (24%) in 14 with one, which missed. Its 16 rates of abstraction are off threefold on average, which passed. Its 12 other rates are off twentyfold, and their changes between like cases by 106%, which missed. The worst are its only two of transition metals: Ti(NMe2)4 with NH3 is ten million times too slow, for no known reason, and Fe(CO)4 with H2, which changes spin, 20,000 times too fast. Its 20 activation energies are off by 7 kJ/mol (42%), which missed. In that order CCSD(T), which lacks that Ti case, is off by 6%, 16%, elevenfold, eightfold and 21%. Four more cases have no calculated rate. Nearly all the rates are of silanes and germanes, and none is of Mo, W, Ru, Rh or Ir, nor of an exchange between centres, a silylation, an addition to an oxo or a transfer of O."], "members": [{"member": "Mo(CH2CHCH2)Cp(CO) + CH3CH2I → Mo(CH2CHCH2)(C2H5)CpI(CO) (Cp is cyclopentadienyl, C5H5)", "note": "Its own record has doubts.", "ωB97M-V": -101.7, "PW6B95-D3(BJ)": -107.9, "PBE0-D3(BJ)": -102.5, "r²SCAN-D4": -101.7}, {"member": "Mo(CH2CHCH2)Cp(CO) + CH3OH → MoH(CH2CHCH2)(CH3O)Cp(CO) (Cp is cyclopentadienyl, C5H5)", "note": "Its own record has doubts.", "ωB97M-V": -51.5, "PW6B95-D3(BJ)": -50.7, "PBE0-D3(BJ)": -48.0, "r²SCAN-D4": -69.9}, {"member": "Mo(CH2CHCH2)Cp(CO) + CH4 → MoH(CH2CHCH2)(CH3)Cp(CO) (Cp is cyclopentadienyl, C5H5)", "note": "Its own record has doubts.", "ωB97M-V": 0.5, "PW6B95-D3(BJ)": 3.5, "PBE0-D3(BJ)": -6.1, "r²SCAN-D4": -9.9}, {"member": "Mo(CH2CHCH2)Cp(CO) + Cl2 → Mo(CH2CHCH2)CpCl2(CO) (Cp is cyclopentadienyl, C5H5)", "ωB97M-V": -349.5, "PW6B95-D3(BJ)": -350.9, "PBE0-D3(BJ)": -346.2, "r²SCAN-D4": -360.4}, {"member": "Mo(CH2CHCH2)Cp(CO) + H2 → MoH2(CH2CHCH2)Cp(CO) (Cp is cyclopentadienyl, C5H5)", "note": "Its own record has doubts.", "ωB97M-V": -91.1, "PW6B95-D3(BJ)": -85.3, "PBE0-D3(BJ)": -99.9, "r²SCAN-D4": -97.8}, {"member": "Mo(CH2CHCH2)Cp(CO) + H2O → MoH(CH2CHCH2)Cp(OH)(CO) (Cp is cyclopentadienyl, C5H5)", "note": "Its own record has doubts.", "ωB97M-V": -38.3, "PW6B95-D3(BJ)": -37.6, "PBE0-D3(BJ)": -35.3, "r²SCAN-D4": -56.5}, {"member": "Mo(CH2CHCH2)Cp(CO) + HCl → MoH(CH2CHCH2)CpCl(CO) (Cp is cyclopentadienyl, C5H5)", "note": "Its own record has doubts.", "ωB97M-V": -132.0, "PW6B95-D3(BJ)": -130.8, "PBE0-D3(BJ)": -129.1, "r²SCAN-D4": -134.0}, {"member": "Mo(CH2CHCH2)Cp(CO) + HI → MoH(CH2CHCH2)CpI(CO) (Cp is cyclopentadienyl, C5H5)", "note": "Its own record has doubts.", "ωB97M-V": -153.4, "PW6B95-D3(BJ)": -156.3, "PBE0-D3(BJ)": -157.7, "r²SCAN-D4": -152.5}, {"member": "Mo(CH2CHCH2)Cp(CO) + N2H4 → Mo(CH2CHCH2)(NH2)2Cp(CO) (Cp is cyclopentadienyl, C5H5)", "note": "Its own record has doubts.", "ωB97M-V": -152.5, "PW6B95-D3(BJ)": -153.0, "PBE0-D3(BJ)": -150.8, "r²SCAN-D4": -186.8}, {"member": "Mo(CH2CHCH2)Cp(CO) + NH3 → MoH(CH2CHCH2)(NH2)Cp(CO) (Cp is cyclopentadienyl, C5H5)", "note": "Its own record has doubts.", "ωB97M-V": 6.1, "PW6B95-D3(BJ)": 0.7, "PBE0-D3(BJ)": -10.2, "r²SCAN-D4": -25.3}, {"member": "Mo(CH2CHCH2)Cp(CO) + Si2H6 → Mo(CH2CHCH2)(SiH3)2Cp(CO) (Cp is cyclopentadienyl, C5H5)", "note": "Its own record has doubts.", "ωB97M-V": -157.4, "PW6B95-D3(BJ)": -161.6, "PBE0-D3(BJ)": -165.7, "r²SCAN-D4": -153.5}, {"member": "Mo(CH2CHCH2)Cp(CO) + SiH2Cl2 → Mo(CH2CHCH2)(SiH2Cl)CpCl(CO) (Cp is cyclopentadienyl, C5H5)", "note": "Its own record has doubts.", "ωB97M-V": -92.9, "PW6B95-D3(BJ)": -100.0, "PBE0-D3(BJ)": -99.9, "r²SCAN-D4": -90.5}, {"member": "Mo(CH2CHCH2)Cp(CO) + SiH2Cl2 → MoH(CH2CHCH2)(SiHCl2)Cp(CO) (Cp is cyclopentadienyl, C5H5)", "note": "Its own record has doubts.", "ωB97M-V": -151.9, "PW6B95-D3(BJ)": -154.2, "PBE0-D3(BJ)": -166.4, "r²SCAN-D4": -154.5}, {"member": "Mo(CH2CHCH2)Cp(CO) + SiH4 → MoH(CH2CHCH2)(SiH3)Cp(CO) (Cp is cyclopentadienyl, C5H5)", "note": "Its own record has doubts.", "ωB97M-V": -117.6, "PW6B95-D3(BJ)": -123.0, "PBE0-D3(BJ)": -133.6, "r²SCAN-D4": -123.3}], "agreement": {"margin": 4.0, "all methods": {"on_each_member's_sign": {"agree": 12, "disagree": 1, "too_close_to_tell": 1}, "on_each_pair's_order": {"agree": 80, "disagree": 6, "too_close_to_tell": 5}}, "PW6B95-D3(BJ) against ωB97M-V": {"on_each_member's_sign": {"agree": 12, "disagree": 0, "too_close_to_tell": 2}, "on_each_pair's_order": {"agree": 85, "disagree": 0, "too_close_to_tell": 6}, "mean_difference": -1.71, "mean_absolute_difference_as_percent_of_the_mean_size": 2.9, "mean_absolute_difference_in_changes_between_members_as_percent_of_their_mean_size": 4.7}, "PBE0-D3(BJ) against ωB97M-V": {"on_each_member's_sign": {"agree": 12, "disagree": 1, "too_close_to_tell": 1}, "on_each_pair's_order": {"agree": 81, "disagree": 2, "too_close_to_tell": 8}, "mean_difference": -4.87, "mean_absolute_difference_as_percent_of_the_mean_size": 6.1, "mean_absolute_difference_in_changes_between_members_as_percent_of_their_mean_size": 9.1}, "r²SCAN-D4 against ωB97M-V": {"on_each_member's_sign": {"agree": 12, "disagree": 1, "too_close_to_tell": 1}, "on_each_pair's_order": {"agree": 82, "disagree": 2, "too_close_to_tell": 7}, "mean_difference": -9.53, "mean_absolute_difference_as_percent_of_the_mean_size": 9.3, "mean_absolute_difference_in_changes_between_members_as_percent_of_their_mean_size": 14.5}}}, {"quantity": "the enthalpy of the fastest path's highest saddle over the free reactants at 298 K, in kJ/mol", "methods_and_checks": ["Single points in def2-TZVPD in PySCF, on ωB97X-D3(BJ) structures (or in a few cases ωB97X-V's) that the learned potential OrbMol-v2 proposed, with harmonic thermal terms. Each is one reaction of free molecules in the gas, which was listed by rule, and the pair may react faster in another way. Against measurements on small molecules, ωB97M-V missed three of our five marks. Its reaction enthalpies are off by 7 kJ/mol on average (8%) in 27 cases with no transition metal, which passed, and by 20 (24%) in 14 with one, which missed. Its 16 rates of abstraction are off threefold on average, which passed. Its 12 other rates are off twentyfold, and their changes between like cases by 106%, which missed. The worst are its only two of transition metals: Ti(NMe2)4 with NH3 is ten million times too slow, for no known reason, and Fe(CO)4 with H2, which changes spin, 20,000 times too fast. Its 20 activation energies are off by 7 kJ/mol (42%), which missed. In that order CCSD(T), which lacks that Ti case, is off by 6%, 16%, elevenfold, eightfold and 21%. Four more cases have no calculated rate. Nearly all the rates are of silanes and germanes, and none is of Mo, W, Ru, Rh or Ir, nor of an exchange between centres, a silylation, an addition to an oxo or a transfer of O."], "members": [{"member": "Mo(CH2CHCH2)Cp(CO) + CH3CH2I → Mo(CH2CHCH2)(C2H5)CpI(CO) (Cp is cyclopentadienyl, C5H5)", "note": "Its own record has doubts.", "ωB97M-V": 70.4, "PW6B95-D3(BJ)": 40.2, "PBE0-D3(BJ)": 47.9, "r²SCAN-D4": 38.1}, {"member": "Mo(CH2CHCH2)Cp(CO) + CH3OH → MoH(CH2CHCH2)(CH3O)Cp(CO) (Cp is cyclopentadienyl, C5H5)", "note": "Its own record has doubts.", "ωB97M-V": 14.0, "PW6B95-D3(BJ)": 9.4, "PBE0-D3(BJ)": 3.1, "r²SCAN-D4": -18.7}, {"member": "Mo(CH2CHCH2)Cp(CO) + CH4 → MoH(CH2CHCH2)(CH3)Cp(CO) (Cp is cyclopentadienyl, C5H5)", "note": "Its own record has doubts.", "ωB97M-V": 41.8, "PW6B95-D3(BJ)": 42.1, "PBE0-D3(BJ)": 26.9, "r²SCAN-D4": 25.0}, {"member": "Mo(CH2CHCH2)Cp(CO) + H2 → MoH2(CH2CHCH2)Cp(CO) (Cp is cyclopentadienyl, C5H5)", "note": "Its own record has doubts.", "ωB97M-V": -79.6, "PW6B95-D3(BJ)": -76.4, "PBE0-D3(BJ)": -91.7, "r²SCAN-D4": -89.1}, {"member": "Mo(CH2CHCH2)Cp(CO) + H2O → MoH(CH2CHCH2)Cp(OH)(CO) (Cp is cyclopentadienyl, C5H5)", "note": "Its own record has doubts.", "ωB97M-V": 35.1, "PW6B95-D3(BJ)": 29.9, "PBE0-D3(BJ)": 18.9, "r²SCAN-D4": 0.1}, {"member": "Mo(CH2CHCH2)Cp(CO) + HCl → MoH(CH2CHCH2)CpCl(CO) (Cp is cyclopentadienyl, C5H5)", "note": "Its own record has doubts.", "ωB97M-V": -44.7, "PW6B95-D3(BJ)": -48.5, "PBE0-D3(BJ)": -49.5, "r²SCAN-D4": -52.2}, {"member": "Mo(CH2CHCH2)Cp(CO) + NH3 → MoH(CH2CHCH2)(NH2)Cp(CO) (Cp is cyclopentadienyl, C5H5)", "note": "Its own record has doubts.", "ωB97M-V": 38.6, "PW6B95-D3(BJ)": 34.0, "PBE0-D3(BJ)": 21.0, "r²SCAN-D4": 8.9}, {"member": "Mo(CH2CHCH2)Cp(CO) + Si2H6 → Mo(CH2CHCH2)(SiH3)2Cp(CO) (Cp is cyclopentadienyl, C5H5)", "note": "Its own record has doubts.", "ωB97M-V": -2.8, "PW6B95-D3(BJ)": -16.0, "PBE0-D3(BJ)": -11.6, "r²SCAN-D4": -6.9}, {"member": "Mo(CH2CHCH2)Cp(CO) + SiH2Cl2 → Mo(CH2CHCH2)(SiH2Cl)CpCl(CO) (Cp is cyclopentadienyl, C5H5)", "note": "Its own record has doubts.", "ωB97M-V": -26.2, "PW6B95-D3(BJ)": -36.7, "PBE0-D3(BJ)": -33.1, "r²SCAN-D4": -23.9}], "agreement": {"margin": 4.0, "all methods": {"on_each_member's_sign": {"agree": 6, "disagree": 1, "too_close_to_tell": 2}, "on_each_pair's_order": {"agree": 32, "disagree": 1, "too_close_to_tell": 3}}, "PW6B95-D3(BJ) against ωB97M-V": {"on_each_member's_sign": {"agree": 8, "disagree": 0, "too_close_to_tell": 1}, "on_each_pair's_order": {"agree": 33, "disagree": 0, "too_close_to_tell": 3}, "mean_difference": -7.62, "mean_absolute_difference_as_percent_of_the_mean_size": 21.4, "mean_absolute_difference_in_changes_between_members_as_percent_of_their_mean_size": 18.3}, "PBE0-D3(BJ) against ωB97M-V": {"on_each_member's_sign": {"agree": 7, "disagree": 0, "too_close_to_tell": 2}, "on_each_pair's_order": {"agree": 34, "disagree": 0, "too_close_to_tell": 2}, "mean_difference": -12.7, "mean_absolute_difference_as_percent_of_the_mean_size": 32.5, "mean_absolute_difference_in_changes_between_members_as_percent_of_their_mean_size": 11.9}, "r²SCAN-D4 against ωB97M-V": {"on_each_member's_sign": {"agree": 6, "disagree": 1, "too_close_to_tell": 2}, "on_each_pair's_order": {"agree": 33, "disagree": 1, "too_close_to_tell": 2}, "mean_difference": -18.4, "mean_absolute_difference_as_percent_of_the_mean_size": 48.1, "mean_absolute_difference_in_changes_between_members_as_percent_of_their_mean_size": 29.7}}}]}